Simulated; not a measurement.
{"formula": "VNiIr2", "space_group": "R-3m", "property": "magnetic ground state among collinear orders", "method": {"name": "r²SCAN", "program": "dft", "known_error": "On metals of V to Ni other than oxides and halides in our tests, it told rightly whether a magnet has a net moment or is an antiferromagnet in 82 of 96, made strong magnets' net moments 14% too large on average, and gave moments to 13 of 22 that have no magnetic order. Its competing phases and elements may have used any of our builds. Put on one zero, their energies agreed within 0.13 meV per atom in nine of ten, but about one magnetic run in fifty ended in another state."}, "notes": ["The moments are spins alone, and a site's is that within a sphere whose radius is about 0.4 of its atom's shortest bond.", "A label such as V2 counts that element's sites, in the structure's order.", "The values with spin–orbit coupling rest on a further run, with no atom moved and the spins started along c. All the others leave it out.", "Moments that are too large can reverse the polarisation's sign, as they do in iron.", "In our tests r²SCAN made most magnetic metals' net moments too large, a few by over half. A weak moment can be several times too large, and even a large one may not be real."], "caution": "Some of these results are doubtful; see the notes after them.", "structure": {"cell": {"a": 5.357, "c": 18.909}, "sites": [["V", "3a", 0, 0, 0], ["V", "6c", 0, 0, 0.218], ["Ni", "9e", 0.5, 0, 0], ["Ir", "18h", 0.1652, 0.8348, 0.5589]], "relaxed_in": "r²SCAN", "starting_structure": "a guess, made by putting other elements into another crystal's structure, and relaxing or resizing it with learned potentials"}, "values": {"magnetic_order": "ferromagnetic", "kind_of_order_is_decided_in_this_method": false, "net_moment_μB_per_formula_unit": 0.22, "magnetisation_T": 0.049, "site_moments_μB": {"V2": -0.1, "Ni": 0.28}, "spin_polarisation_at_fermi_level_percent": -15, "with_spin_orbit": {"sizes_of_spin_moments_μB": {"Ni": 0.28}, "net_spin_moment_μB_per_formula_unit": 0.24}, "without_it_on_the_same_k_points": {"sizes_of_spin_moments_μB": {"Ni": 0.29}, "net_spin_moment_μB_per_formula_unit": 0.24}, "list_of_orders": [{"order": "parallel spins", "energy_meV_per_magnetic_atom": 0}, {"order": "spins opposed in all of the Ni–Ni pairs at 6.49 Å", "energy_meV_per_magnetic_atom": 1.6}, {"order": "no moments", "energy_meV_per_magnetic_atom": 2.6}]}, "ground_state": {"method": "r²SCAN", "program": "dft", "energy_above_hull_meV_per_atom": 14}, "notes_on_the_results": {"notes": ["By their coarse meshes of k-points, the list's energies can be several meV off.", "The polarisation is averaged over about 0.1 eV, and is negative since it favours the minority spin.", "The magnetic order is undecided, since the lowest states are too close to rank with confidence. The values are for one of them. DFT often gives a metal weak moments that the real one lacks, so this one's may not be real.", "This is the lowest state found from seven collinear starts. The list's distances and energies, per Ni, are from rougher runs with fewer k-points, on the structure relaxed from parallel spins. With the full k-points, and relaxed only where that promised a gain, the best other state lies 1.1 meV per Ni higher."]}}